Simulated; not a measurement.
{"series": "Adsorption of WCl6 on α-Al₂O₃(0001)", "what_changes": "how the surface is ended", "about": "These values are gathered from the members' own records, and the series may have further members that aren't given here. A pair of members is compared in the methods that have both. The methods disagree on it if two put it in opposite orders, each by more than any stated margin, and it's otherwise too close to tell if one is within that margin. Signs are counted likewise. A percentage is null where the mean size is within the margin. Agreement between methods doesn't show that they're right.", "quantities": [{"quantity": "adsorption energy, in eV", "methods_and_checks": ["Plane-wave PAW DFT, with one adsorbate in a periodic slab's cell. A learned potential proposed the poses, r²SCAN+rVV10 relaxed the best, and the other functionals took its lowest structure, which they relaxed again on metals and left as it was elsewhere, so another form may be lower in them. Each value is for the lowest structure found in which the adsorbate stays whole, counted from the clean slab and the free adsorbate, and is negative for binding. A member that reacted in every start, or in effect in its lowest structure, is missing. Reactions weren't searched for and no barrier was calculated, so a member with no remark on a lower product may be only metastable too. Members can also differ in their cell, as each one's coverage shows, and unlike surfaces in their slab's thickness and in how fully they're ended."], "members": [{"member": "bare α-Al₂O₃(0001)", "note": "0.7 per nm²; Cl bonded to the surface's Al at 2.34 Å; the search also met a lower product of a reaction, at -3.22 eV in r²SCAN+rVV10; its class is unchecked against measurements", "r²SCAN+rVV10": -1.03, "rev-vdW-DF2": -0.91, "RPBE-D3": -1.01, "HSE06-D3": -1.23, "ωB97M-V": -0.97}, {"member": "fluorinated α-Al₂O₃(0001), with 15.3 bridging F per nm²", "note": "0.7 per nm²; no bond to the surface; its class is unchecked against measurements", "r²SCAN+rVV10": -0.38, "rev-vdW-DF2": -0.31, "RPBE-D3": -0.4, "HSE06-D3": -0.56, "ωB97M-V": -0.41}, {"member": "hydroxylated α-Al₂O₃(0001), with 15.3 bridging OH per nm²", "note": "0.7 per nm²; W bonded to the surface's O at 1.78 Å, hydrogen-bonded, with 1 Al–O and 1 O–H bonds of the slab opened; its class is unchecked against measurements", "r²SCAN+rVV10": -0.96, "rev-vdW-DF2": -0.88, "RPBE-D3": -0.78, "HSE06-D3": -1.33, "ωB97M-V": -1.32}], "agreement": {"margin": 0.05, "all methods": {"on_each_member's_sign": {"agree": 3, "disagree": 0}, "on_each_pair's_order": {"agree": 2, "disagree": 1}}, "rev-vdW-DF2 against r²SCAN+rVV10": {"on_each_member's_sign": {"agree": 3, "disagree": 0}, "on_each_pair's_order": {"agree": 2, "disagree": 0, "too_close_to_tell": 1}, "mean_difference": 0.09, "mean_absolute_difference_as_percent_of_the_mean_size": 11.4, "mean_absolute_difference_in_changes_between_members_as_percent_of_their_mean_size": 7.7}, "RPBE-D3 against r²SCAN+rVV10": {"on_each_member's_sign": {"agree": 3, "disagree": 0}, "on_each_pair's_order": {"agree": 3, "disagree": 0}, "mean_difference": 0.06, "mean_absolute_difference_as_percent_of_the_mean_size": 9.3, "mean_absolute_difference_in_changes_between_members_as_percent_of_their_mean_size": 30.8}, "HSE06-D3 against r²SCAN+rVV10": {"on_each_member's_sign": {"agree": 3, "disagree": 0}, "on_each_pair's_order": {"agree": 2, "disagree": 1}, "mean_difference": -0.25, "mean_absolute_difference_as_percent_of_the_mean_size": 31.6, "mean_absolute_difference_in_changes_between_members_as_percent_of_their_mean_size": 29.2}, "ωB97M-V against r²SCAN+rVV10": {"on_each_member's_sign": {"agree": 3, "disagree": 0}, "on_each_pair's_order": {"agree": 2, "disagree": 1}, "mean_difference": -0.11, "mean_absolute_difference_as_percent_of_the_mean_size": 19.0, "mean_absolute_difference_in_changes_between_members_as_percent_of_their_mean_size": 64.6}}}]}